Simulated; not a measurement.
{"material": "P2₁2₁2₁ BaSiO₃(001) on F-43m GaP(100)", "family": "junctions of semiconductors and insulators", "design": {"substrate": "GaP", "film": "BaSiO3", "fit": 1}, "method": "One abrupt interface between two stoichiometric slabs in vacuum, at 0 K, with the film strained to the substrate. Indices are on the axes of each space group's standard setting. Each crystal was relaxed beforehand in r²SCAN+rVV10 in VASP. The learned potential PET-MAD ranked its faces and endings, and with D3 chose the arrangement, and but for magnetic metals and some other magnets set the film's thinning and inner displacements and each slab's far face, which DFT holds as they are. r²SCAN+rVV10 in our DFT code (PAW, 480 eV, dipole correction) relaxed up to 6 Å on each side of the interface, and the same atoms of each slab alone, for up to three pairs of endings. The values are those of the pair with the highest work of separation less the cost of its two cuts, which is the potential's less what the bare slabs gain in DFT. Band edges are those of the unstrained bulk crystals in HSE06, plus any spin–orbit shift from r²SCAN in VASP, lined up by the atoms' potentials in each slab's middle, and followed to the interface along any field there.", "check_against_measurements": {"summary": "The valence offsets were compared with published measurements on 103 pairs, whatever face was measured, and the conduction offsets on 40, many of them derived from measured gaps. They were 0.91 and 0.93 eV off (root mean square). Half of the valence offsets were within 0.38 eV, but 19 missed by over 1 eV, and the worst by 3.9 eV. Sorted afterwards, those with a face that is said to be made neutral by a partly filled plane, or with a warning of a field, did no better than predicting no change, and those with a gap of over 6 eV were about 1.2 eV off. The work and the dipole are unchecked. About a fifth of the library was added after this comparison: most of its magnets, ordered alloys and semimetals, every crystal of over 24 atoms, and those with Pr, Nd or a noble gas.", "properties": {"valence offset": {"bar": "missed, with a mean error in a change of 0.92 eV, against a bar of 0.35 and 1.76 for predicting no change", "least_change_taken_as_resolved": "0.95 eV"}, "conduction offset": {"bar": "missed, with a mean error in a change of 0.70 eV, against a bar of 0.35 and 1.42 for predicting no change", "least_change_taken_as_resolved": "0.95 eV"}}}, "known_limit": "Our DFT code often warns that a k-mesh, which is shifted off Γ, lacks the crystal's symmetry. For 107 bulk crystals with that warning, the HSE06 gaps were within 0.1 eV of VASP's. Its effect on the slabs is untested.", "warnings": ["Nothing tests how far the two crystals would react in time, or whether this interface could be grown. Other faces, endings or oxygen contents can give very different values."], "caution": "Some of these results are doubtful; see the notes after them.", "substrate": {"formula": "GaP", "space_group": "F-43m", "lattice_lengths_A": [5.434, 5.434, 5.434], "face": "(100)", "cells_in_the_ending": 2, "outer_planes_before_relaxing": "Ga, P₂ at 1.4 Å, Ga₂ at 2.7 Å", "on_the_relaxed_bare_face": "each element's outermost atom lies at a depth of 0.0 Å for Ga and 0.2 Å for P", "hse06_gap_eV": 2.21, "r2scan_rvv10_gap_without_spin_orbit_coupling_eV": 1.79, "spin_orbit_coupling_included": true, "bare_ionisation_energy_eV": 5.3, "bare_electron_affinity_eV": 3.08}, "film": {"formula": "BaSiO3", "space_group": "P2_12_12_1", "lattice_lengths_A": [4.569, 5.577, 12.419], "face": "(001)", "cells_in_the_ending": 1, "outer_planes_before_relaxing": "O, Ba at 0.3 Å, SiO at 1.0 Å, O at 1.5 Å", "on_the_relaxed_bare_face": "each element's outermost atom lies at a depth of 0.0 Å for O, 0.3 Å for Ba and 1.2 Å for Si", "note": "The lattice lengths are the unstrained crystal's, and the bare levels the strained film's.", "hse06_gap_eV": 6.46, "r2scan_rvv10_gap_without_spin_orbit_coupling_eV": 5.34, "spin_orbit_coupling_included": true, "bare_ionisation_energy_eV": 6.1, "bare_electron_affinity_eV": -0.36}, "fit": "5 cells of BaSiO₃(001) on 8 of GaP(100), with [010] along [001], in 118.1 Å² and 262 atoms; the film is strained by −2.5% and −4.9% in the plane and +3.5% along its normal", "values": {"valence_offset_eV": -3.22, "conduction_offset_eV": 1.03, "work_of_separation_J_per_m2": 0.91, "shortest_distance_across_A": 1.92, "interface_dipole_eV": -2.41, "alignment": "straddling (type I), with the lower conduction edge in GaP and the higher valence edge in GaP"}, "standard_errors": {}, "definitions": {"valence_offset_eV": "The film's valence edge less the substrate's.", "conduction_offset_eV": "The film's conduction edge less the substrate's.", "work_of_separation_J_per_m2": "The energy to part the interface into two relaxed slabs, with the film still strained.", "shortest_distance_across_A": "The shortest distance between an atom of the substrate and one of the film.", "interface_dipole_eV": "How far joining raises the film's levels against the substrate's, from where a common vacuum level puts them."}, "search": ["the learned potential PET-MAD, with D3's dispersion, relaxed 32 placings of 2 pairs of endings, and has a work of separation of 0.94 J/m² for this one", "GaP(100) is made neutral by a partly filled outer plane, and ends, before relaxing and in 2 cells of its face, in Ga, P₂ at 1.4 Å, Ga₂ at 2.7 Å", "BaSiO₃ ends, before relaxing and in one cell of its face, in O, Ba at 0.3 Å, SiO at 1.0 Å, O at 1.5 Å", "BaSiO₃ is chiral, and the search may have laid it in either hand"], "other_endings": ["in the same DFT with GaP ending in P, Ga₂ at 1.4 Å, P₂ at 2.7 Å, which ranks 0.94 J/m² behind: valence offset −2.11 eV, conduction offset +2.14 eV, dipole −2.31 eV and work of separation 0.33 J/m², with a bare ionisation energy of 6.30 eV for GaP and O–P nearest across (its joined cell's furthest atom, of P, moved 0.91 Å; less sure, for states deep in a bare slab's gap and a rearranged bare slab)"], "bonding": "shortest distance across 1.92 Å (O–Ga, the film's atom first); contacts within 1.17 times their covalent radii and 0.7 Å of both atoms' shortest: O–Ga 3.4 per nm² at 1.92–1.99 Å, Ba–P 6.8 per nm² at 3.12–3.71 Å", "structure": {"cell_A": [[3.843, 3.843, 0.0], [-15.371, 15.371, 0.0], [0.0, 0.0, 50.4]], "symbols": "Ga P P Ga Ga P P Ga Ga P P Ga Ga P P Ga Ga P P Ga Ga P P Ga Ga P P Ga Ga P P Ga Ga P P Ga Ga P P Ga Ga P P Ga Ga P P Ga Ga P P Ga Ga P P Ga Ga P P Ga Ga P P Ga Ga P P Ga Ga P P Ga Ga P P Ga Ga P P Ga Ga P P Ga Ga P P Ga Ga P P Ga Ga P P Ga Ga P P Ga Ga P P Ga Ga P P Ga Ga P P Ga O Ba O Si O O Si O Ba O O Ba O Si O O Si O Ba O O Ba O Si O O Si O Ba O O Ba O Si O O Si O Ba O O Ba O Si O O Si O Ba O O Ba O Si O O Si O Ba O O Ba O Si O O Si O Ba O O Ba O Si O O Si O Ba O O Ba O Si O O Si O Ba O O Ba O Si O O Si O Ba O O Ba O Si O O Si O Ba O O Ba O Si O O Si O Ba O O Ba O Si O O Si O Ba O O Ba O Si O O Si O Ba O O Ba O Si O O Si O Ba O", "substrate_atoms": 112, "positions_from_the_learned_potential_A": [[-1.92, 5.77, 7.03], [-1.92, 3.59, 7.16], [1.92, 4.1, 7.16], [-3.84, 3.84, 8.61], [0.0, 3.84, 8.61], [-0.0, 5.76, 9.99], [0.01, 1.92, 10.0], [-13.44, 17.29, 11.35], [-1.92, 1.92, 11.34], [-1.92, 3.84, 12.7], [1.92, 3.84, 12.7], [-0.0, 0.0, 14.06], [0.0, 3.84, 14.06], [0.0, 5.76, 15.42], [0.0, 1.92, 15.42], [-1.92, 5.76, 16.78], [-1.92, 1.92, 16.78], [-1.92, 3.84, 18.14], [1.92, 3.84, 18.14], [-11.52, 19.2, 19.55], [-0.0, 3.8, 19.53], [-0.05, 5.74, 20.84], [0.02, 1.9, 20.95], [-13.45, 17.28, 22.44], [1.87, 5.74, 22.21], [-2.35, 3.83, 23.51], [1.88, 3.94, 23.79], [-0.32, 4.22, 24.36], [-5.76, 9.61, 7.03], [-5.76, 7.43, 7.16], [-1.92, 7.94, 7.16], [-7.68, 7.68, 8.61], [-3.84, 7.68, 8.61], [-3.84, 9.61, 9.99], [-3.84, 5.76, 10.0], [-1.92, 5.76, 11.35], [-5.76, 5.76, 11.34], [-5.76, 7.69, 12.7], [-1.92, 7.69, 12.7], [-3.84, 3.84, 14.06], [-3.84, 7.69, 14.06], [-3.84, 9.61, 15.42], [-3.84, 5.76, 15.42], [-5.76, 9.61, 16.78], [-5.76, 5.76, 16.78], [-5.76, 7.69, 18.14], [-1.92, 7.69, 18.14], [-0.0, 7.67, 19.5], [-3.85, 7.68, 19.47], [-3.85, 9.59, 20.78], [-3.88, 5.77, 20.81], [-2.0, 5.79, 22.2], [-1.96, 9.58, 22.16], [-6.09, 7.71, 23.41], [-1.86, 7.72, 23.66], [-4.03, 7.79, 24.25], [-9.61, 13.45, 7.03], [-9.6, 11.28, 7.16], [-5.76, 11.78, 7.16], [-11.52, 11.53, 8.61], [-7.68, 11.53, 8.61], [-7.69, 13.45, 9.99], [-7.68, 9.6, 10.0], [-5.76, 9.61, 11.35], [-9.61, 9.61, 11.34], [-9.61, 11.53, 12.7], [-5.76, 11.53, 12.7], [-7.69, 7.69, 14.06], [-7.69, 11.53, 14.06], [-7.69, 13.45, 15.42], [-7.69, 9.61, 15.42], [-9.61, 13.45, 16.78], [-5.76, 13.45, 16.78], [-9.61, 11.53, 18.14], [-5.76, 11.53, 18.14], [-7.68, 7.7, 19.48], [-7.69, 11.55, 19.47], [-7.64, 13.45, 20.81], [-7.68, 9.64, 20.78], [-5.76, 9.65, 22.12], [-9.57, 9.57, 22.18], [-9.7, 11.53, 23.5], [-5.48, 11.52, 23.6], [-7.6, 11.35, 24.27], [1.92, 1.92, 7.03], [-13.44, 15.12, 7.16], [-9.6, 15.62, 7.16], [-15.37, 15.37, 8.61], [-11.53, 15.37, 8.61], [-11.53, 17.29, 9.99], [-11.52, 13.45, 10.0], [-9.6, 13.45, 11.35], [-13.45, 13.45, 11.34], [-13.45, 15.37, 12.7], [-9.61, 15.37, 12.7], [-11.53, 11.53, 14.06], [-11.53, 15.37, 14.06], [-11.53, 17.29, 15.42], [-11.53, 13.45, 15.42], [-13.45, 17.29, 16.78], [-13.45, 13.45, 16.78], [-13.45, 15.37, 18.14], [-9.61, 15.37, 18.14], [-11.51, 11.55, 19.5], [-11.53, 15.41, 19.53], [-11.54, 17.3, 20.97], [-11.49, 13.47, 20.84], [-9.52, 13.48, 22.18], [-13.37, 13.42, 22.26], [-13.43, 15.26, 23.75], [-9.17, 15.35, 23.65], [-11.23, 14.96, 24.43], [-2.08, 7.12, 43.37], [-2.47, 9.73, 43.08], [-3.92, 5.29, 42.4], [-2.61, 6.18, 42.21], [-4.49, 8.15, 41.83], [-2.66, 6.9, 40.69], [-3.71, 8.14, 40.36], [-2.81, 9.46, 40.23], [-4.22, 4.9, 39.44], [-4.59, 7.7, 39.1], [-1.2, 8.11, 36.99], [-3.94, 8.48, 36.68], [-3.23, 6.03, 35.97], [-4.54, 5.15, 35.76], [-5.76, 6.22, 35.39], [-0.67, 8.24, 34.28], [-2.68, 10.09, 33.91], [-3.58, 8.8, 33.7], [-2.94, 6.42, 32.99], [-5.62, 6.73, 32.68], [-2.16, 7.02, 30.46], [-2.43, 9.75, 30.21], [-3.94, 5.28, 29.35], [-2.6, 6.13, 29.21], [-4.42, 8.21, 28.8], [-2.55, 6.91, 27.73], [-3.54, 8.18, 27.4], [-2.64, 9.48, 27.24], [-4.03, 4.78, 26.41], [-4.42, 7.74, 26.12], [1.0, 4.04, 43.37], [0.6, 6.65, 43.08], [-0.85, 2.21, 42.4], [0.46, 3.1, 42.21], [-1.42, 5.07, 41.83], [0.42, 3.83, 40.69], [-0.63, 5.07, 40.36], [0.27, 6.38, 40.23], [-1.14, 1.83, 39.44], [-1.51, 4.63, 39.1], [1.87, 5.03, 36.99], [-0.86, 5.41, 36.68], [-0.15, 2.95, 35.97], [-1.47, 2.08, 35.76], [-2.68, 3.14, 35.39], [2.41, 5.16, 34.28], [0.39, 7.02, 33.91], [-0.5, 5.72, 33.7], [0.13, 3.35, 32.99], [-2.55, 3.66, 32.68], [0.87, 4.04, 30.62], [0.62, 6.7, 30.3], [-0.87, 2.19, 29.59], [0.45, 3.06, 29.44], [-1.41, 5.04, 28.83], [0.54, 3.8, 27.95], [-0.39, 5.08, 27.54], [0.46, 6.42, 27.52], [-1.06, 1.68, 26.54], [-1.02, 4.69, 26.1], [-11.3, 16.34, 43.37], [-11.69, 18.95, 43.08], [-13.14, 14.51, 42.4], [-11.83, 15.4, 42.21], [1.66, 2.0, 41.83], [-11.88, 16.12, 40.69], [-12.93, 17.36, 40.36], [-12.03, 18.68, 40.23], [-13.44, 14.13, 39.44], [-13.81, 16.92, 39.1], [-10.42, 17.33, 36.99], [2.21, 2.33, 36.68], [-12.45, 15.25, 35.97], [-13.76, 14.38, 35.76], [-14.98, 15.44, 35.39], [-9.89, 17.46, 34.28], [3.47, 3.95, 33.91], [2.57, 2.65, 33.7], [-12.16, 15.64, 32.99], [0.53, 0.58, 32.68], [-11.3, 16.15, 30.6], [-11.71, 18.96, 30.34], [-13.2, 14.46, 29.59], [-11.87, 15.3, 29.38], [1.68, 1.97, 29.21], [-11.89, 16.13, 27.95], [-13.0, 17.33, 27.68], [3.25, 3.28, 27.55], [-13.67, 14.12, 26.73], [1.42, 1.46, 26.54], [-8.23, 13.27, 43.37], [-8.62, 15.87, 43.08], [-10.07, 11.44, 42.4], [-8.76, 12.32, 42.21], [-10.64, 14.3, 41.83], [-8.81, 13.05, 40.69], [-9.85, 14.29, 40.36], [-8.96, 15.61, 40.23], [-10.36, 11.05, 39.44], [-10.73, 13.85, 39.1], [-7.35, 14.26, 36.99], [-10.08, 14.63, 36.68], [-9.38, 12.18, 35.97], [-10.69, 11.3, 35.76], [-11.91, 12.37, 35.39], [-6.82, 14.38, 34.28], [-8.83, 16.24, 33.91], [-9.73, 14.94, 33.7], [-9.09, 12.57, 32.99], [-11.77, 12.88, 32.68], [-8.38, 13.13, 30.39], [-8.62, 15.85, 30.28], [-10.14, 11.32, 29.33], [-8.87, 12.25, 29.15], [-10.74, 14.17, 28.91], [-8.98, 13.01, 27.63], [-9.99, 14.32, 27.44], [-9.05, 15.6, 27.43], [-10.62, 11.02, 26.47], [-10.96, 14.06, 26.16], [-5.15, 10.19, 43.37], [-5.54, 12.8, 43.08], [-7.0, 8.36, 42.4], [-5.69, 9.25, 42.21], [-7.56, 11.22, 41.83], [-5.73, 9.97, 40.69], [-6.78, 11.21, 40.36], [-5.88, 12.53, 40.23], [-7.29, 7.98, 39.44], [-7.66, 10.78, 39.1], [-4.28, 11.18, 36.99], [-7.01, 11.55, 36.68], [-6.3, 9.1, 35.97], [-7.62, 8.23, 35.76], [-8.83, 9.29, 35.39], [-3.74, 11.31, 34.28], [-5.75, 13.17, 33.91], [-6.65, 11.87, 33.7], [-6.02, 9.49, 32.99], [-8.69, 9.8, 32.68], [-5.27, 10.1, 30.42], [-5.54, 12.8, 30.19], [-7.0, 8.3, 29.31], [-5.69, 9.21, 29.16], [-7.61, 11.22, 28.77], [-5.73, 10.0, 27.68], [-6.78, 11.24, 27.36], [-5.92, 12.56, 27.21], [-7.34, 7.92, 26.4], [-7.71, 10.79, 26.1]], "relaxed_positions_A": [[-1.92, 5.77, 7.03], [-1.92, 3.59, 7.16], [1.92, 4.1, 7.16], [-3.84, 3.84, 8.61], [0.0, 3.84, 8.61], [-0.0, 5.76, 9.99], [0.01, 1.92, 10.0], [-13.44, 17.29, 11.35], [-1.92, 1.92, 11.34], [-1.92, 3.84, 12.7], [1.92, 3.84, 12.7], [0.0, 0.0, 14.06], [0.0, 3.84, 14.06], [0.0, 5.76, 15.42], [0.0, 1.92, 15.42], [-1.92, 5.76, 16.78], [-1.92, 1.92, 16.78], [-1.92, 3.84, 18.14], [1.92, 3.84, 18.14], [-11.52, 19.2, 19.54], [-0.01, 3.8, 19.52], [-0.05, 5.74, 20.85], [0.02, 1.89, 20.94], [-13.44, 17.28, 22.4], [1.87, 5.73, 22.21], [-2.34, 3.81, 23.53], [1.89, 3.92, 23.8], [-0.31, 4.23, 24.35], [-5.76, 9.61, 7.03], [-5.76, 7.43, 7.16], [-1.92, 7.94, 7.16], [-7.68, 7.68, 8.61], [-3.84, 7.68, 8.61], [-3.84, 9.61, 9.99], [-3.84, 5.76, 10.0], [-1.92, 5.76, 11.35], [-5.76, 5.76, 11.34], [-5.76, 7.69, 12.7], [-1.92, 7.69, 12.7], [-3.84, 3.84, 14.06], [-3.84, 7.69, 14.06], [-3.84, 9.61, 15.42], [-3.84, 5.76, 15.42], [-5.76, 9.61, 16.78], [-5.76, 5.76, 16.78], [-5.76, 7.69, 18.14], [-1.92, 7.69, 18.14], [-0.0, 7.66, 19.5], [-3.85, 7.68, 19.47], [-3.85, 9.6, 20.8], [-3.88, 5.76, 20.82], [-2.0, 5.79, 22.21], [-1.96, 9.58, 22.17], [-6.08, 7.71, 23.44], [-1.86, 7.71, 23.69], [-4.03, 7.82, 24.26], [-9.61, 13.45, 7.03], [-9.6, 11.28, 7.16], [-5.76, 11.78, 7.16], [-11.52, 11.53, 8.61], [-7.68, 11.53, 8.61], [-7.69, 13.45, 9.99], [-7.68, 9.6, 10.0], [-5.76, 9.61, 11.35], [-9.61, 9.61, 11.34], [-9.61, 11.53, 12.7], [-5.76, 11.53, 12.7], [-7.69, 7.69, 14.06], [-7.69, 11.53, 14.06], [-7.69, 13.45, 15.42], [-7.69, 9.61, 15.42], [-9.61, 13.45, 16.78], [-5.76, 13.45, 16.78], [-9.61, 11.53, 18.14], [-5.76, 11.53, 18.14], [-7.68, 7.7, 19.48], [-7.69, 11.55, 19.47], [-7.64, 13.46, 20.82], [-7.68, 9.64, 20.8], [-5.76, 9.65, 22.13], [-9.57, 9.58, 22.19], [-9.7, 11.55, 23.51], [-5.49, 11.52, 23.63], [-7.61, 11.36, 24.29], [1.92, 1.92, 7.03], [-13.44, 15.12, 7.16], [-9.6, 15.62, 7.16], [-15.37, 15.37, 8.61], [-11.53, 15.37, 8.61], [-11.53, 17.29, 9.99], [-11.52, 13.45, 10.0], [-9.6, 13.45, 11.35], [-13.45, 13.45, 11.34], [-13.45, 15.37, 12.7], [-9.61, 15.37, 12.7], [-11.53, 11.53, 14.06], [-11.53, 15.37, 14.06], [-11.53, 17.29, 15.42], [-11.53, 13.45, 15.42], [-13.45, 17.29, 16.78], [-13.45, 13.45, 16.78], [-13.45, 15.37, 18.14], [-9.61, 15.37, 18.14], [-11.51, 11.56, 19.49], [-11.53, 15.41, 19.52], [-11.53, 17.3, 20.96], [-11.49, 13.47, 20.85], [-9.53, 13.49, 22.18], [-13.38, 13.42, 22.26], [-13.43, 15.27, 23.74], [-9.19, 15.36, 23.67], [-11.25, 14.97, 24.43], [-2.09, 7.12, 43.36], [-2.48, 9.73, 43.07], [-3.93, 5.29, 42.4], [-2.62, 6.18, 42.21], [-4.5, 8.15, 41.82], [-2.66, 6.9, 40.69], [-3.71, 8.14, 40.36], [-2.81, 9.46, 40.23], [-4.22, 4.91, 39.44], [-4.59, 7.71, 39.1], [-1.21, 8.11, 36.99], [-3.94, 8.48, 36.68], [-3.23, 6.03, 35.97], [-4.55, 5.16, 35.76], [-5.76, 6.22, 35.38], [-0.67, 8.24, 34.28], [-2.69, 10.1, 33.9], [-3.58, 8.8, 33.69], [-2.95, 6.42, 32.99], [-5.63, 6.73, 32.67], [-2.17, 7.01, 30.49], [-2.43, 9.74, 30.19], [-3.94, 5.27, 29.38], [-2.61, 6.13, 29.23], [-4.42, 8.2, 28.82], [-2.56, 6.91, 27.75], [-3.54, 8.19, 27.41], [-2.63, 9.48, 27.27], [-4.01, 4.78, 26.4], [-4.43, 7.75, 26.14], [0.99, 4.05, 43.36], [0.6, 6.66, 43.07], [-0.85, 2.22, 42.4], [0.46, 3.11, 42.21], [-1.42, 5.08, 41.82], [0.41, 3.83, 40.69], [-0.64, 5.07, 40.36], [0.26, 6.39, 40.23], [-1.15, 1.83, 39.44], [-1.52, 4.63, 39.1], [1.87, 5.04, 36.99], [-0.87, 5.41, 36.68], [-0.16, 2.96, 35.97], [-1.47, 2.08, 35.76], [-2.69, 3.15, 35.38], [2.4, 5.16, 34.28], [0.39, 7.02, 33.9], [-0.51, 5.72, 33.69], [0.13, 3.35, 32.99], [-2.55, 3.66, 32.67], [0.9, 4.05, 30.65], [0.62, 6.7, 30.28], [-0.86, 2.21, 29.69], [0.45, 3.06, 29.48], [-1.4, 5.05, 28.86], [0.52, 3.79, 27.98], [-0.39, 5.08, 27.55], [0.49, 6.41, 27.53], [-1.04, 1.69, 26.5], [-1.03, 4.69, 26.12], [-11.31, 16.34, 43.36], [-11.7, 18.95, 43.07], [-13.15, 14.51, 42.4], [-11.84, 15.4, 42.21], [1.65, 2.0, 41.82], [-11.89, 16.13, 40.69], [-12.93, 17.37, 40.36], [-12.04, 18.68, 40.23], [-13.44, 14.13, 39.44], [-13.81, 16.93, 39.1], [-10.43, 17.34, 36.99], [2.21, 2.33, 36.68], [-12.46, 15.25, 35.97], [-13.77, 14.38, 35.76], [-14.99, 15.44, 35.38], [-9.9, 17.46, 34.28], [3.46, 3.95, 33.9], [2.56, 2.65, 33.69], [-12.17, 15.65, 32.99], [0.52, 0.59, 32.67], [-11.3, 16.15, 30.62], [-11.71, 18.96, 30.33], [-13.2, 14.45, 29.62], [-11.87, 15.3, 29.4], [1.68, 1.97, 29.23], [-11.89, 16.13, 27.97], [-13.0, 17.34, 27.7], [3.25, 3.29, 27.57], [-13.68, 14.11, 26.7], [1.42, 1.45, 26.56], [-8.23, 13.27, 43.36], [-8.62, 15.88, 43.07], [-10.08, 11.44, 42.4], [-8.77, 12.33, 42.21], [-10.64, 14.3, 41.82], [-8.81, 13.05, 40.69], [-9.86, 14.29, 40.36], [-8.96, 15.61, 40.23], [-10.37, 11.06, 39.44], [-10.74, 13.85, 39.1], [-7.36, 14.26, 36.99], [-10.09, 14.63, 36.68], [-9.38, 12.18, 35.97], [-10.7, 11.3, 35.76], [-11.91, 12.37, 35.38], [-6.82, 14.39, 34.28], [-8.83, 16.25, 33.9], [-9.73, 14.95, 33.69], [-9.1, 12.57, 32.99], [-11.77, 12.88, 32.67], [-8.39, 13.12, 30.41], [-8.62, 15.84, 30.25], [-10.15, 11.31, 29.36], [-8.88, 12.24, 29.16], [-10.75, 14.17, 28.92], [-8.99, 13.0, 27.65], [-10.0, 14.31, 27.45], [-9.06, 15.59, 27.44], [-10.62, 11.01, 26.45], [-10.97, 14.04, 26.17], [-5.16, 10.2, 43.36], [-5.55, 12.8, 43.07], [-7.0, 8.36, 42.4], [-5.69, 9.25, 42.21], [-7.57, 11.22, 41.82], [-5.74, 9.98, 40.69], [-6.79, 11.22, 40.36], [-5.89, 12.54, 40.23], [-7.3, 7.98, 39.44], [-7.67, 10.78, 39.1], [-4.28, 11.19, 36.99], [-7.02, 11.56, 36.68], [-6.31, 9.1, 35.97], [-7.62, 8.23, 35.76], [-8.84, 9.29, 35.38], [-3.75, 11.31, 34.28], [-5.76, 13.17, 33.9], [-6.66, 11.87, 33.69], [-6.02, 9.5, 32.99], [-8.7, 9.81, 32.67], [-5.27, 10.09, 30.45], [-5.55, 12.78, 30.16], [-7.0, 8.29, 29.34], [-5.7, 9.2, 29.18], [-7.62, 11.22, 28.79], [-5.74, 9.99, 27.7], [-6.78, 11.23, 27.37], [-5.92, 12.55, 27.24], [-7.33, 7.91, 26.4], [-7.71, 10.77, 26.12]], "largest_force_eV_per_A": 0.072}, "notes_on_the_results": {"warnings": ["GaP's bare levels, and so the dipole, are those of its partly filled plane, and may be far from a real surface's. So may the line-up, where the crystals hardly bond.", "In the slab of BaSiO₃, the elements' potentials have shifted from the bulk's by amounts that differ by 0.37 eV, and their mean places its edges."]}, "run_times": ["structure search with the learned potential PET-MAD and D3 (262 atoms): 712 s on 16 vCPUs (AMD EPYC).", "r²SCAN+rVV10 potentials and edges of a bulk crystal in our DFT code, 2 runs (2 to 20 atoms): 3 to 14 s each on 16 vCPUs (AMD EPYC).", "HSE06 band edges of a bulk crystal in our DFT code, 2 runs (2 to 20 atoms): 8 to 12 s each on 16 vCPUs (AMD EPYC, Intel Xeon).", "r²SCAN+rVV10 relaxation of a slab in our DFT code, 2 runs (262 atoms): 1,003 to 1,442 s each on 60 vCPUs (AMD EPYC).", "r²SCAN+rVV10 single point of a slab in our DFT code, 2 runs (262 atoms): 275 to 324 s each on 60 vCPUs (AMD EPYC, Intel Xeon).", "r²SCAN+rVV10 relaxation of a slab in our DFT code, 3 runs (112 to 150 atoms): 250 to 322 s each on 16 vCPUs (Intel Xeon).", "r²SCAN+rVV10 single point of a slab in our DFT code, 3 runs (112 to 150 atoms): 91 to 170 s each on 16 vCPUs (AMD EPYC, Intel Xeon)."]}